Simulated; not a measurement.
{"material": "Pmn2₁ Cu₂CdSiS₄(110) on P3₁21 Se(10-10)", "family": "junctions of semiconductors and insulators", "design": {"substrate": "Se", "film": "Cu2CdSiS4", "fit": 1}, "method": "One abrupt interface between two stoichiometric slabs in vacuum, at 0 K, with the film strained to the substrate. Indices are on the axes of each space group's standard setting. Each crystal was relaxed beforehand in r²SCAN+rVV10 in VASP. The learned potential PET-MAD ranked its faces and endings, and with D3 chose the arrangement, and but for magnetic metals and some other magnets set the film's thinning and inner displacements and each slab's far face, which DFT holds as they are. r²SCAN+rVV10 in our DFT code (PAW, 480 eV, dipole correction) relaxed up to 6 Å on each side of the interface, and the same atoms of each slab alone, for up to three pairs of endings. The values are those of the pair with the highest work of separation less the cost of its two cuts, which is the potential's less what the bare slabs gain in DFT. Band edges are those of the unstrained bulk crystals in HSE06, plus any spin–orbit shift from r²SCAN in VASP, lined up by the atoms' potentials in each slab's middle, and followed to the interface along any field there.", "check_against_measurements": {"summary": "The valence offsets were compared with published measurements on 103 pairs, whatever face was measured, and the conduction offsets on 40, many of them derived from measured gaps. They were 0.91 and 0.93 eV off (root mean square). Half of the valence offsets were within 0.38 eV, but 19 missed by over 1 eV, and the worst by 3.9 eV. Sorted afterwards, those with a face that is said to be made neutral by a partly filled plane, or with a warning of a field, did no better than predicting no change, and those with a gap of over 6 eV were about 1.2 eV off. The work and the dipole are unchecked. About a fifth of the library was added after this comparison: most of its magnets, ordered alloys and semimetals, every crystal of over 24 atoms, and those with Pr, Nd or a noble gas.", "properties": {"valence offset": {"bar": "missed, with a mean error in a change of 0.92 eV, against a bar of 0.35 and 1.76 for predicting no change", "least_change_taken_as_resolved": "0.95 eV"}, "conduction offset": {"bar": "missed, with a mean error in a change of 0.70 eV, against a bar of 0.35 and 1.42 for predicting no change", "least_change_taken_as_resolved": "0.95 eV"}}}, "warnings": ["Nothing tests how far the two crystals would react in time, or whether this interface could be grown. Other faces, endings or oxygen contents can give very different values."], "substrate": {"formula": "Se", "space_group": "P3_121", "lattice_lengths_A": [4.312, 4.312, 5.031], "face": "(10-10)", "cells_in_the_ending": 1, "outer_planes_before_relaxing": "Se, Se at 0.9 Å, Se at 1.7 Å", "hse06_gap_eV": 1.57, "r2scan_rvv10_gap_without_spin_orbit_coupling_eV": 1.09, "spin_orbit_coupling_included": true, "bare_ionisation_energy_eV": 5.42, "bare_electron_affinity_eV": 3.84}, "film": {"formula": "Cu2CdSiS4", "space_group": "Pmn2_1", "lattice_lengths_A": [7.579, 6.415, 6.223], "face": "(110)", "cells_in_the_ending": 1, "outer_planes_before_relaxing": "CdS, CuS at 0.4 Å, CuS at 1.2 Å, SiS at 1.7 Å", "on_the_relaxed_bare_face": "each element's outermost atom lies at a depth of 0.0 Å for S, 0.7 Å for Cd, 0.9 Å for Cu and 1.6 Å for Si", "note": "The lattice lengths are the unstrained crystal's, and the bare levels the strained film's.", "hse06_gap_eV": 2.36, "r2scan_rvv10_gap_without_spin_orbit_coupling_eV": 1.44, "spin_orbit_coupling_included": true, "bare_ionisation_energy_eV": 5.78, "bare_electron_affinity_eV": 3.42}, "fit": "2 cells of Cu₂CdSiS₄(110) on 6 of Se(10-10), with [1-10] along [0001], in 130.2 Å² and 268 atoms; the film is strained by +3.9% and +1.3% in the plane and −2.2% along its normal", "values": {"valence_offset_eV": 0.01, "conduction_offset_eV": 0.79, "work_of_separation_J_per_m2": 0.26, "shortest_distance_across_A": 2.81, "interface_dipole_eV": 0.37, "alignment": "between types I and II, as the two valence edges are nearly level"}, "standard_errors": {}, "definitions": {"valence_offset_eV": "The film's valence edge less the substrate's.", "conduction_offset_eV": "The film's conduction edge less the substrate's.", "work_of_separation_J_per_m2": "The energy to part the interface into two relaxed slabs, with the film still strained.", "shortest_distance_across_A": "The shortest distance between an atom of the substrate and one of the film.", "interface_dipole_eV": "How far joining raises the film's levels against the substrate's, from where a common vacuum level puts them."}, "search": ["the learned potential PET-MAD, with D3's dispersion, relaxed 32 placings, and has a work of separation of 0.29 J/m² for this one", "Se ends, before relaxing and in one cell of its face, in Se, Se at 0.9 Å, Se at 1.7 Å", "Cu₂CdSiS₄ ends, before relaxing and in one cell of its face, in CdS, CuS at 0.4 Å, CuS at 1.2 Å, SiS at 1.7 Å"], "other_endings": [], "bonding": "shortest distance across 2.81 Å (Cd–Se, the film's atom first); contacts within 1.17 times their covalent radii and 0.7 Å of both atoms' shortest: Cd–Se 1.5 per nm² at 2.81–2.85 Å", "structure": {"cell_A": [[0.0, 10.062, 0.0], [-12.936, 0.0, 0.0], [0.0, 0.0, 60.48]], "symbols": "Se Se Se Se Se Se Se Se Se Se Se Se Se Se Se Se Se Se Se Se Se Se Se Se Se Se Se Se Se Se Se Se Se Se Se Se Se Se Se Se Se Se Se Se Se Se Se Se Se Se Se Se Se Se Se Se Se Se Se Se Se Se Se Se Se Se Se Se Se Se Se Se Se Se Se Se Se Se Se Se Se Se Se Se Se Se Se Se Se Se Se Se Se Se Se Se Se Se Se Se Se Se Se Se Se Se Se Se Cd S Cu S Cu S Si S S Si S Cu S Cu S Cd Cd S Cu S Cu S Si S S Si S Cu S Cu S Cd Cd S Cu S Cu S Si S S Si S Cu S Cu S Cd Cd S Cu S Cu S Si S S Si S Cu S Cu S Cd Cd S Cu S Cu S Si S S Si S Cu S Cu S Cd Cd S Cu S Cu S Si S S Si S Cu S Cu S Cd Cd S Cu S Cu S Si S S Si S Cu S Cu S Cd Cd S Cu S Cu S Si S S Si S Cu S Cu S Cd Cd S Cu S Cu S Si S S Si S Cu S Cu S Cd Cd S Cu S Cu S Si S S Si S Cu S Cu S Cd", "substrate_atoms": 108, "positions_from_the_learned_potential_A": [[-6.02, 9.96, 7.34], [-7.44, 1.6, 8.12], [-6.0, 3.26, 9.03], [-8.17, 10.05, 11.22], [-5.29, 1.68, 12.06], [-8.13, 3.35, 12.91], [-5.98, 0.0, 14.95], [-7.45, 1.68, 15.8], [-5.98, 3.35, 16.65], [-8.13, 0.0, 18.68], [-5.29, 1.68, 19.53], [-8.13, 3.35, 20.38], [-5.98, 0.0, 22.41], [-7.41, 1.66, 23.35], [-5.98, 3.37, 24.13], [-8.03, 9.73, 26.59], [-5.78, 1.88, 27.31], [-8.8, 3.02, 28.07], [-6.02, 4.93, 7.34], [-7.44, 6.63, 8.12], [-6.0, 8.29, 9.03], [-8.17, 5.02, 11.22], [-5.29, 6.71, 12.06], [-8.13, 8.39, 12.91], [-5.98, 5.03, 14.95], [-7.45, 6.71, 15.8], [-5.98, 8.39, 16.65], [-8.13, 5.03, 18.68], [-5.29, 6.71, 19.53], [-8.13, 8.39, 20.38], [-5.98, 5.03, 22.41], [-7.39, 6.71, 23.34], [-5.92, 8.4, 24.1], [-8.31, 4.8, 26.53], [-5.59, 6.97, 27.23], [-8.51, 8.16, 28.35], [-1.71, 9.96, 7.34], [-3.13, 1.6, 8.12], [-1.69, 3.26, 9.03], [-3.86, 10.05, 11.22], [-0.98, 1.68, 12.06], [-3.82, 3.35, 12.91], [-1.66, 0.0, 14.95], [-3.14, 1.68, 15.8], [-1.66, 3.35, 16.65], [-3.82, 0.0, 18.68], [-0.98, 1.68, 19.53], [-3.82, 3.35, 20.38], [-1.66, 0.0, 22.41], [-3.13, 1.68, 23.27], [-1.76, 3.39, 24.14], [-4.15, 0.33, 26.53], [-1.07, 2.22, 27.6], [-4.34, 3.61, 28.14], [-1.71, 4.93, 7.34], [-3.13, 6.63, 8.12], [-1.69, 8.29, 9.03], [-3.86, 5.02, 11.22], [-0.98, 6.71, 12.06], [-3.82, 8.39, 12.91], [-1.66, 5.03, 14.95], [-3.14, 6.71, 15.8], [-1.66, 8.39, 16.65], [-3.82, 5.03, 18.68], [-0.98, 6.71, 19.53], [-3.82, 8.39, 20.38], [-1.66, 5.03, 22.41], [-3.15, 6.7, 23.28], [-1.78, 8.41, 24.13], [-4.04, 5.33, 26.5], [-1.12, 7.22, 27.74], [-4.39, 8.76, 28.22], [-10.33, 9.96, 7.34], [-11.75, 1.6, 8.12], [-10.32, 3.26, 9.03], [-12.48, 10.05, 11.22], [-9.61, 1.68, 12.06], [-12.44, 3.35, 12.91], [-10.29, 0.0, 14.95], [-11.76, 1.68, 15.8], [-10.29, 3.35, 16.65], [-12.44, 0.0, 18.68], [-9.61, 1.68, 19.53], [-12.44, 3.35, 20.38], [-10.29, 0.0, 22.41], [-11.78, 1.68, 23.21], [-10.37, 3.36, 24.1], [-0.17, 0.43, 26.44], [-9.72, 1.27, 26.75], [-12.18, 3.79, 27.62], [-10.33, 4.93, 7.34], [-11.75, 6.63, 8.12], [-10.32, 8.29, 9.03], [-12.48, 5.02, 11.22], [-9.61, 6.71, 12.06], [-12.44, 8.39, 12.91], [-10.29, 5.03, 14.95], [-11.76, 6.71, 15.8], [-10.29, 8.39, 16.65], [-12.44, 5.03, 18.68], [-9.61, 6.71, 19.53], [-12.44, 8.39, 20.38], [-10.29, 5.03, 22.41], [-11.77, 6.72, 23.22], [-10.39, 8.41, 24.13], [-0.05, 5.65, 26.34], [-9.77, 6.53, 27.2], [-12.48, 8.93, 28.12], [-2.68, 9.47, 52.51], [-11.53, 9.78, 53.14], [-12.28, 7.85, 52.24], [-1.48, 7.29, 52.72], [-9.13, 3.04, 51.38], [-11.26, 3.01, 51.99], [-12.04, 1.1, 51.59], [-1.29, 1.25, 51.51], [-10.98, 6.46, 51.05], [-2.36, 6.63, 50.89], [-1.47, 4.71, 50.51], [-12.07, 4.48, 50.44], [-11.25, 0.37, 49.7], [-8.91, 0.2, 49.74], [-1.81, 8.05, 49.33], [-12.16, 8.05, 49.32], [-2.46, 3.8, 48.31], [-11.5, 3.84, 48.31], [-12.14, 1.65, 47.98], [-1.53, 1.43, 47.97], [-8.89, 7.3, 47.25], [-11.23, 7.18, 47.09], [-12.09, 5.23, 46.78], [-1.31, 5.37, 46.65], [-11.0, 0.63, 46.23], [-2.38, 0.77, 46.11], [-1.52, 8.88, 45.8], [-12.13, 8.76, 45.62], [-11.23, 4.57, 44.92], [-8.9, 4.34, 44.9], [-1.79, 2.14, 44.57], [-12.13, 2.19, 44.55], [-2.43, 8.01, 43.55], [-11.49, 8.05, 43.52], [-12.14, 5.85, 43.2], [-1.53, 5.63, 43.18], [-8.89, 1.44, 42.46], [-11.23, 1.32, 42.3], [-12.09, 9.43, 41.99], [-1.31, 9.57, 41.86], [-11.0, 4.83, 41.44], [-2.38, 4.97, 41.32], [-1.52, 3.02, 41.01], [-12.13, 2.89, 40.84], [-11.23, 8.77, 40.13], [-8.9, 8.54, 40.11], [-1.79, 6.34, 39.78], [-12.13, 6.39, 39.76], [-2.43, 2.15, 38.76], [-11.49, 2.19, 38.73], [-12.14, 10.05, 38.41], [-1.53, 9.83, 38.39], [-8.89, 5.64, 37.68], [-11.23, 5.52, 37.51], [-12.09, 3.56, 37.2], [-1.31, 3.7, 37.07], [-11.0, 9.03, 36.66], [-2.38, 9.17, 36.53], [-1.52, 7.22, 36.22], [-12.13, 7.09, 36.05], [-11.23, 2.91, 35.34], [-8.9, 2.68, 35.32], [-1.79, 0.49, 34.99], [-12.14, 0.53, 34.96], [-2.43, 6.33, 33.97], [-11.49, 6.36, 33.96], [-12.13, 4.14, 33.56], [-1.52, 3.96, 33.62], [-8.83, 10.0, 32.83], [-11.16, 9.7, 32.73], [-12.05, 7.75, 32.4], [-1.27, 7.96, 32.27], [-10.98, 3.2, 31.76], [-2.34, 3.23, 31.75], [-1.54, 1.33, 31.32], [-12.32, 1.36, 31.86], [-11.21, 7.1, 30.56], [-9.03, 6.77, 30.97], [-1.84, 4.62, 30.21], [-12.24, 4.81, 30.22], [-9.15, 9.47, 52.51], [-5.06, 9.78, 53.14], [-5.81, 7.85, 52.24], [-7.94, 7.29, 52.72], [-2.67, 3.04, 51.38], [-4.79, 3.01, 51.99], [-5.57, 1.1, 51.59], [-7.76, 1.25, 51.51], [-4.51, 6.46, 51.05], [-8.82, 6.63, 50.89], [-7.93, 4.71, 50.51], [-5.6, 4.48, 50.44], [-4.78, 0.37, 49.7], [-2.44, 0.2, 49.74], [-8.28, 8.05, 49.33], [-5.69, 8.05, 49.32], [-8.93, 3.8, 48.31], [-5.03, 3.84, 48.31], [-5.67, 1.65, 47.98], [-8.0, 1.43, 47.97], [-2.43, 7.3, 47.25], [-4.76, 7.18, 47.09], [-5.62, 5.23, 46.78], [-7.77, 5.37, 46.65], [-4.53, 0.63, 46.23], [-8.85, 0.77, 46.11], [-7.99, 8.88, 45.8], [-5.66, 8.76, 45.62], [-4.76, 4.57, 44.92], [-2.43, 4.34, 44.9], [-8.25, 2.14, 44.57], [-5.66, 2.19, 44.55], [-8.9, 8.01, 43.55], [-5.02, 8.05, 43.52], [-5.67, 5.85, 43.2], [-8.0, 5.63, 43.18], [-2.43, 1.44, 42.46], [-4.76, 1.32, 42.3], [-5.62, 9.43, 41.99], [-7.77, 9.57, 41.86], [-4.53, 4.83, 41.44], [-8.85, 4.97, 41.32], [-7.99, 3.02, 41.01], [-5.66, 2.89, 40.84], [-4.76, 8.77, 40.13], [-2.43, 8.54, 40.11], [-8.25, 6.34, 39.78], [-5.66, 6.39, 39.76], [-8.9, 2.15, 38.76], [-5.02, 2.19, 38.73], [-5.67, 10.05, 38.41], [-8.0, 9.83, 38.39], [-2.43, 5.64, 37.68], [-4.76, 5.52, 37.51], [-5.62, 3.56, 37.2], [-7.77, 3.7, 37.07], [-4.53, 9.03, 36.66], [-8.85, 9.17, 36.53], [-7.99, 7.22, 36.22], [-5.66, 7.09, 36.05], [-4.76, 2.91, 35.34], [-2.43, 2.68, 35.32], [-8.26, 0.5, 34.99], [-5.68, 0.53, 34.97], [-8.9, 6.36, 33.95], [-5.03, 6.35, 34.0], [-5.68, 4.15, 33.6], [-8.01, 3.98, 33.64], [-2.38, 9.94, 32.87], [-4.7, 9.69, 32.75], [-5.57, 7.74, 32.44], [-7.72, 8.0, 32.3], [-4.52, 3.13, 31.86], [-8.79, 3.3, 31.75], [-8.02, 1.39, 31.26], [-5.88, 1.32, 31.84], [-4.65, 7.04, 30.67], [-2.49, 6.57, 31.06], [-8.19, 4.79, 30.32], [-5.68, 4.77, 30.27]], "relaxed_positions_A": [[-6.02, 9.96, 7.34], [-7.44, 1.6, 8.12], [-6.0, 3.26, 9.03], [-8.17, 10.05, 11.22], [-5.29, 1.68, 12.06], [-8.13, 3.35, 12.91], [-5.98, 0.0, 14.95], [-7.45, 1.68, 15.8], [-5.98, 3.35, 16.65], [-8.13, 0.0, 18.68], [-5.29, 1.68, 19.53], [-8.13, 3.35, 20.38], [-5.98, 0.0, 22.41], [-7.42, 1.66, 23.35], [-5.98, 3.37, 24.14], [-8.05, 9.73, 26.48], [-5.77, 1.87, 27.24], [-8.8, 3.02, 28.03], [-6.02, 4.93, 7.34], [-7.44, 6.63, 8.12], [-6.0, 8.29, 9.03], [-8.17, 5.02, 11.22], [-5.29, 6.71, 12.06], [-8.13, 8.39, 12.91], [-5.98, 5.03, 14.95], [-7.45, 6.71, 15.8], [-5.98, 8.39, 16.65], [-8.13, 5.03, 18.68], [-5.29, 6.71, 19.53], [-8.13, 8.39, 20.38], [-5.98, 5.03, 22.41], [-7.4, 6.7, 23.35], [-5.91, 8.4, 24.11], [-8.3, 4.82, 26.49], [-5.6, 6.94, 27.18], [-8.52, 8.2, 28.26], [-1.71, 9.96, 7.34], [-3.13, 1.6, 8.12], [-1.69, 3.26, 9.03], [-3.86, 10.05, 11.22], [-0.98, 1.68, 12.06], [-3.82, 3.35, 12.91], [-1.66, 0.0, 14.95], [-3.14, 1.68, 15.8], [-1.66, 3.35, 16.65], [-3.82, 0.0, 18.68], [-0.98, 1.68, 19.53], [-3.82, 3.35, 20.38], [-1.66, 0.0, 22.41], [-3.14, 1.68, 23.24], [-1.76, 3.38, 24.14], [-4.15, 0.31, 26.43], [-1.06, 2.18, 27.61], [-4.32, 3.58, 28.11], [-1.71, 4.93, 7.34], [-3.13, 6.63, 8.12], [-1.69, 8.29, 9.03], [-3.86, 5.02, 11.22], [-0.98, 6.71, 12.06], [-3.82, 8.39, 12.91], [-1.66, 5.03, 14.95], [-3.14, 6.71, 15.8], [-1.66, 8.39, 16.65], [-3.82, 5.03, 18.68], [-0.98, 6.71, 19.53], [-3.82, 8.39, 20.38], [-1.66, 5.03, 22.41], [-3.16, 6.7, 23.26], [-1.79, 8.42, 24.15], [-4.06, 5.29, 26.46], [-1.11, 7.19, 27.7], [-4.36, 8.74, 28.14], [-10.33, 9.96, 7.34], [-11.75, 1.6, 8.12], [-10.32, 3.26, 9.03], [-12.48, 10.05, 11.22], [-9.61, 1.68, 12.06], [-12.44, 3.35, 12.91], [-10.29, 0.0, 14.95], [-11.76, 1.68, 15.8], [-10.29, 3.35, 16.65], [-12.44, 0.0, 18.68], [-9.61, 1.68, 19.53], [-12.44, 3.35, 20.38], [-10.29, 0.0, 22.41], [-11.79, 1.68, 23.2], [-10.37, 3.36, 24.11], [-0.17, 0.44, 26.35], [-9.75, 1.28, 26.7], [-12.17, 3.78, 27.6], [-10.33, 4.93, 7.34], [-11.75, 6.63, 8.12], [-10.32, 8.29, 9.03], [-12.48, 5.02, 11.22], [-9.61, 6.71, 12.06], [-12.44, 8.39, 12.91], [-10.29, 5.03, 14.95], [-11.76, 6.71, 15.8], [-10.29, 8.39, 16.65], [-12.44, 5.03, 18.68], [-9.61, 6.71, 19.53], [-12.44, 8.39, 20.38], [-10.29, 5.03, 22.41], [-11.78, 6.72, 23.21], [-10.38, 8.4, 24.12], [-0.07, 5.59, 26.3], [-9.78, 6.55, 27.12], [-12.44, 8.9, 28.0], [-2.67, 9.46, 52.49], [-11.52, 9.77, 53.12], [-12.27, 7.85, 52.22], [-1.46, 7.28, 52.69], [-9.12, 3.04, 51.36], [-11.25, 3.01, 51.97], [-12.03, 1.1, 51.57], [-1.28, 1.24, 51.49], [-10.97, 6.45, 51.02], [-2.34, 6.63, 50.86], [-1.45, 4.71, 50.49], [-12.06, 4.47, 50.41], [-11.24, 0.36, 49.68], [-8.9, 0.2, 49.72], [-1.8, 8.04, 49.31], [-12.15, 8.05, 49.3], [-2.45, 3.79, 48.29], [-11.49, 3.84, 48.29], [-12.13, 1.64, 47.96], [-1.52, 1.43, 47.94], [-8.88, 7.3, 47.23], [-11.21, 7.18, 47.07], [-12.07, 5.22, 46.75], [-1.29, 5.36, 46.63], [-10.99, 0.62, 46.21], [-2.37, 0.77, 46.09], [-1.51, 8.88, 45.78], [-12.12, 8.75, 45.6], [-11.22, 4.56, 44.9], [-8.88, 4.34, 44.88], [-1.77, 2.14, 44.55], [-12.12, 2.18, 44.52], [-2.42, 8.01, 43.53], [-11.48, 8.05, 43.5], [-12.13, 5.84, 43.17], [-1.52, 5.63, 43.15], [-8.88, 1.44, 42.44], [-11.21, 1.31, 42.28], [-12.07, 9.42, 41.96], [-1.29, 9.56, 41.84], [-10.99, 4.82, 41.42], [-2.37, 4.97, 41.3], [-1.51, 3.01, 40.99], [-12.12, 2.89, 40.81], [-11.22, 8.76, 40.11], [-8.88, 8.54, 40.09], [-1.77, 6.34, 39.76], [-12.12, 6.38, 39.74], [-2.42, 2.14, 38.74], [-11.48, 2.18, 38.71], [-12.13, 10.04, 38.38], [-1.52, 9.83, 38.36], [-8.88, 5.64, 37.65], [-11.21, 5.51, 37.49], [-12.07, 3.56, 37.18], [-1.29, 3.7, 37.05], [-10.99, 9.02, 36.63], [-2.37, 9.17, 36.51], [-1.51, 7.21, 36.2], [-12.12, 7.09, 36.02], [-11.22, 2.9, 35.32], [-8.88, 2.68, 35.3], [-1.77, 0.48, 34.97], [-12.14, 0.52, 34.96], [-2.43, 6.36, 33.96], [-11.48, 6.37, 33.93], [-12.13, 4.12, 33.53], [-1.52, 3.98, 33.6], [-8.84, 9.96, 32.81], [-11.16, 9.71, 32.71], [-12.03, 7.76, 32.38], [-1.25, 7.96, 32.24], [-10.97, 3.21, 31.72], [-2.32, 3.23, 31.74], [-1.53, 1.32, 31.32], [-12.31, 1.39, 31.84], [-11.19, 7.11, 30.52], [-9.02, 6.73, 30.94], [-1.83, 4.61, 30.17], [-12.25, 4.83, 30.25], [-9.13, 9.46, 52.49], [-5.05, 9.77, 53.12], [-5.8, 7.85, 52.22], [-7.93, 7.28, 52.69], [-2.65, 3.04, 51.36], [-4.78, 3.01, 51.97], [-5.56, 1.1, 51.57], [-7.75, 1.24, 51.49], [-4.5, 6.45, 51.02], [-8.81, 6.63, 50.86], [-7.92, 4.71, 50.49], [-5.59, 4.47, 50.41], [-4.77, 0.36, 49.68], [-2.43, 0.2, 49.72], [-8.27, 8.04, 49.31], [-5.68, 8.05, 49.3], [-8.92, 3.79, 48.29], [-5.02, 3.84, 48.29], [-5.66, 1.64, 47.96], [-7.98, 1.43, 47.94], [-2.41, 7.3, 47.23], [-4.75, 7.18, 47.07], [-5.6, 5.22, 46.75], [-7.76, 5.36, 46.63], [-4.52, 0.62, 46.21], [-8.84, 0.77, 46.09], [-7.98, 8.88, 45.78], [-5.65, 8.75, 45.6], [-4.75, 4.56, 44.9], [-2.42, 4.34, 44.88], [-8.24, 2.14, 44.55], [-5.65, 2.18, 44.52], [-8.89, 8.01, 43.53], [-5.01, 8.05, 43.5], [-5.66, 5.84, 43.17], [-7.98, 5.63, 43.15], [-2.41, 1.44, 42.44], [-4.75, 1.31, 42.28], [-5.6, 9.42, 41.96], [-7.76, 9.56, 41.84], [-4.52, 4.82, 41.42], [-8.84, 4.97, 41.3], [-7.98, 3.01, 40.99], [-5.65, 2.89, 40.81], [-4.75, 8.76, 40.11], [-2.42, 8.54, 40.09], [-8.24, 6.34, 39.76], [-5.65, 6.38, 39.74], [-8.89, 2.14, 38.74], [-5.01, 2.18, 38.71], [-5.66, 10.04, 38.38], [-7.98, 9.83, 38.36], [-2.41, 5.64, 37.65], [-4.75, 5.51, 37.49], [-5.6, 3.56, 37.18], [-7.76, 3.7, 37.05], [-4.52, 9.02, 36.63], [-8.84, 9.17, 36.51], [-7.98, 7.21, 36.2], [-5.65, 7.09, 36.02], [-4.75, 2.9, 35.32], [-2.42, 2.68, 35.3], [-8.24, 0.48, 34.96], [-5.67, 0.52, 34.97], [-8.9, 6.38, 33.95], [-5.02, 6.35, 33.97], [-5.68, 4.14, 33.58], [-8.0, 3.99, 33.61], [-2.4, 9.91, 32.84], [-4.71, 9.7, 32.73], [-5.56, 7.74, 32.42], [-7.72, 7.98, 32.26], [-4.51, 3.13, 31.84], [-8.77, 3.3, 31.72], [-8.02, 1.39, 31.25], [-5.88, 1.33, 31.83], [-4.64, 7.03, 30.64], [-2.47, 6.57, 31.03], [-8.16, 4.77, 30.26], [-5.66, 4.77, 30.28]], "largest_force_eV_per_A": 0.016}, "run_times": ["structure search with the learned potential PET-MAD and D3 (268 atoms): 408 s on 16 vCPUs (AMD EPYC).", "r²SCAN+rVV10 potentials and edges of a bulk crystal in our DFT code, 2 runs (3 to 16 atoms): 8 to 14 s each on 16 vCPUs (AMD EPYC, Intel Xeon).", "HSE06 band edges of a bulk crystal in our DFT code, 2 runs (3 to 16 atoms): 12 to 22 s each on 16 vCPUs (AMD EPYC).", "r²SCAN+rVV10 relaxation of a slab in our DFT code, 3 runs (108 to 268 atoms): 108 to 1,598 s each on 16 vCPUs (AMD EPYC, Intel Xeon).", "r²SCAN+rVV10 single point of a slab in our DFT code, 3 runs (108 to 268 atoms): 99 to 792 s each on 16 vCPUs (AMD EPYC, Intel Xeon)."]}